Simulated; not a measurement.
{"material": "F-43m GaAs(110) on Fm-3m CrN(100)", "family": "junctions of semiconductors and insulators", "design": {"substrate": "CrN", "film": "GaAs", "fit": 1}, "method": "One abrupt interface between two stoichiometric slabs in vacuum, at 0 K, with the film strained to the substrate. Indices are on the axes of each space group's standard setting. Each crystal was relaxed beforehand in r²SCAN+rVV10 in VASP. The learned potential PET-MAD ranked its faces and endings, and with D3 chose the arrangement, and but for magnetic metals and some other magnets set the film's thinning and inner displacements and each slab's far face, which DFT holds as they are. r²SCAN+rVV10 in our DFT code (PAW, 480 eV, dipole correction) relaxed up to 6 Å on each side of the interface, and the same atoms of each slab alone, for up to three pairs of endings. The values are those of the pair with the highest work of separation less the cost of its two cuts, which is the potential's less what the bare slabs gain in DFT. Band edges are those of the unstrained bulk crystals in HSE06, plus any spin–orbit shift from r²SCAN in VASP, lined up by the atoms' potentials in each slab's middle, and followed to the interface along any field there.", "check_against_measurements": {"summary": "The valence offsets were compared with published measurements on 103 pairs, whatever face was measured, and the conduction offsets on 40, many of them derived from measured gaps. They were 0.91 and 0.93 eV off (root mean square). Half of the valence offsets were within 0.38 eV, but 19 missed by over 1 eV, and the worst by 3.9 eV. Sorted afterwards, those with a face that is said to be made neutral by a partly filled plane, or with a warning of a field, did no better than predicting no change, and those with a gap of over 6 eV were about 1.2 eV off. The work and the dipole are unchecked. About a fifth of the library was added after this comparison: most of its magnets, ordered alloys and semimetals, every crystal of over 24 atoms, and those with Pr, Nd or a noble gas.", "properties": {"valence offset": {"bar": "missed, with a mean error in a change of 0.92 eV, against a bar of 0.35 and 1.76 for predicting no change", "least_change_taken_as_resolved": "0.95 eV"}, "conduction offset": {"bar": "missed, with a mean error in a change of 0.70 eV, against a bar of 0.35 and 1.42 for predicting no change", "least_change_taken_as_resolved": "0.95 eV"}}}, "known_limit": "Our DFT code often warns that a k-mesh, which is shifted off Γ, lacks the crystal's symmetry. For 107 bulk crystals with that warning, the HSE06 gaps were within 0.1 eV of VASP's. Its effect on the slabs is untested.", "warnings": ["Real CrN has another antiferromagnetic order than this one.", "HSE06 can miss a magnet's gap by over 1 eV. It makes those of iron(III)'s and chromium(III)'s oxides too wide, and those of manganese(II)'s compounds too narrow.", "Nothing tests how far the two crystals would react in time, or whether this interface could be grown. Other faces, endings or oxygen contents can give very different values."], "caution": "Some of these results are doubtful; see the notes after them.", "substrate": {"formula": "CrN", "space_group": "Fm-3m", "lattice_lengths_A": [4.15, 4.15, 4.15], "face": "(100)", "cells_in_the_ending": 1, "outer_planes_before_relaxing": "Cr₂N₂, Cr₂N₂ at 2.1 Å", "on_the_relaxed_bare_face": "each element's outermost atom lies at a depth of 0.0 Å for N and 0.1 Å for Cr", "space_group_note": "The group is that without the spins. The cell was relaxed in a magnetic order of lower symmetry.", "hse06_gap_eV": 1.62, "r2scan_rvv10_gap_without_spin_orbit_coupling_eV": 0.29, "spin_orbit_coupling_included": false, "bare_ionisation_energy_eV": 4.92, "bare_electron_affinity_eV": 3.3}, "film": {"formula": "GaAs", "space_group": "F-43m", "lattice_lengths_A": [5.65, 5.65, 5.65], "face": "(110)", "cells_in_the_ending": 1, "outer_planes_before_relaxing": "GaAs, GaAs at 2.0 Å", "on_the_relaxed_bare_face": "each element's outermost atom lies at a depth of 0.0 Å for As and 0.7 Å for Ga", "note": "The lattice lengths are the unstrained crystal's, and the bare levels the strained film's.", "hse06_gap_eV": 1.31, "r2scan_rvv10_gap_without_spin_orbit_coupling_eV": 1.02, "spin_orbit_coupling_included": true, "bare_ionisation_energy_eV": 5.19, "bare_electron_affinity_eV": 3.88}, "fit": "3 cells of GaAs(110) on 4 of CrN(100), with [001] along [01-1], in 68.8 Å² and 248 atoms; the film is strained by +2.1% and −0.4% in the plane and −0.5% along its normal", "values": {"valence_offset_eV": 0.27, "conduction_offset_eV": -0.04, "work_of_separation_J_per_m2": 0.72, "shortest_distance_across_A": 2.54, "interface_dipole_eV": 0.54, "alignment": "between types I and II, as the two conduction edges are nearly level"}, "standard_errors": {}, "definitions": {"valence_offset_eV": "The film's valence edge less the substrate's.", "conduction_offset_eV": "The film's conduction edge less the substrate's.", "work_of_separation_J_per_m2": "The energy to part the interface into two relaxed slabs, with the film still strained.", "shortest_distance_across_A": "The shortest distance between an atom of the substrate and one of the film.", "interface_dipole_eV": "How far joining raises the film's levels against the substrate's, from where a common vacuum level puts them."}, "search": ["the learned potential PET-MAD, with D3's dispersion, relaxed 32 placings, and has a work of separation of 0.39 J/m² for this one", "CrN ends, before relaxing and in one cell of its face, in Cr₂N₂, Cr₂N₂ at 2.1 Å", "GaAs ends, before relaxing and in one cell of its face, in GaAs, GaAs at 2.0 Å", "the potential has no spin, and was given Al in place of Cr", "in the search, magnetic CrN kept its bulk's structure throughout"], "other_endings": [], "bonding": "shortest distance across 2.54 Å (As–Cr, the film's atom first); contacts within 1.17 times their covalent radii and 0.7 Å of both atoms' shortest: As–Cr 4.4 per nm² at 2.54–2.64 Å, Ga–Cr 1.5 per nm² at 2.76 Å", "magnetism": ["bulk CrN is antiferromagnetic, with 2.8 µB on Cr, which came lowest from 3 collinear starts in VASP's r²SCAN before it was relaxed, by 23 meV for each magnetic atom; longer and non-collinear orders weren't tried, and the real crystal's may differ", "in our DFT code's spheres, which differ from VASP's, its magnetic atoms nearest the interface have 2.2 to 2.4 µB on Cr, against 2.3 µB on Cr at the bare face; inside the slab they have 2.3 to 2.4 µB on Cr", "CrN's cells are counted as magnetic ones, and its slab's moments needn't cancel", "with spins started as in the bulk, the joined cell has 0.3 µB, and its parts 0.0"], "moments_of_the_structures_atoms_bohr_magnetons": [2.42, -0.0, -2.42, 0.0, 2.35, 0.04, -2.35, -0.04, 2.37, -0.0, -2.37, 0.0, 2.36, -0.0, -2.36, 0.0, 2.36, 0.0, -2.36, -0.0, 2.36, 0.0, -2.36, -0.0, 2.37, -0.0, -2.37, -0.0, 2.35, -0.0, -2.36, -0.0, 2.35, -0.0, -2.37, -0.01, 2.33, -0.03, -2.3, -0.01, 2.24, -0.02, -2.35, 0.01, 2.42, -0.0, -2.42, 0.0, 2.35, 0.04, -2.35, -0.04, 2.37, -0.0, -2.37, 0.0, 2.36, -0.0, -2.36, 0.0, 2.36, 0.0, -2.36, -0.0, 2.36, 0.0, -2.36, -0.0, 2.36, -0.0, -2.36, -0.0, 2.35, 0.0, -2.36, -0.0, 2.35, -0.0, -2.35, -0.01, 2.33, -0.04, -2.3, -0.0, 2.27, -0.02, -2.39, 0.01, 2.42, -0.0, -2.42, 0.0, 2.35, 0.04, -2.35, -0.04, 2.37, -0.0, -2.37, 0.0, 2.36, -0.0, -2.36, 0.0, 2.37, 0.0, -2.36, -0.0, 2.36, 0.0, -2.36, -0.0, 2.37, 0.0, -2.36, -0.0, 2.33, 0.0, -2.33, -0.0, 2.34, 0.01, -2.32, -0.01, 2.25, 0.01, -2.27, 0.01, 2.24, -0.01, -2.35, -0.01, 2.42, -0.0, -2.42, 0.0, 2.35, 0.04, -2.35, -0.04, 2.37, -0.0, -2.37, 0.0, 2.36, -0.0, -2.36, 0.0, 2.36, 0.0, -2.36, -0.0, 2.36, 0.0, -2.36, -0.0, 2.36, 0.0, -2.36, -0.0, 2.33, 0.0, -2.33, -0.0, 2.35, 0.01, -2.35, -0.01, 2.25, -0.04, -2.27, -0.0, 2.39, -0.01, -2.33, -0.01, 0.0, 0.0, 0.0, 0.0, 0.0, 0.0, 0.0, 0.0, 0.0, 0.0, 0.0, 0.0, 0.0, 0.0, 0.0, 0.0, 0.0, 0.01, 0.01, 0.0, 0.0, 0.03, 0.1, 0.04, 0.0, 0.0, 0.0, 0.0, 0.0, 0.0, 0.0, 0.0, 0.0, 0.0, 0.0, 0.0, 0.0, 0.0, 0.0, 0.0, 0.0, 0.0, 0.0, 0.0, 0.0, 0.0, -0.0, 0.02, 0.0, 0.0, 0.0, 0.0, 0.0, 0.0, 0.0, 0.0, 0.0, 0.0, 0.0, 0.0, 0.0, 0.0, 0.0, 0.0, 0.0, 0.0, 0.0, 0.0, 0.0, 0.0, -0.0, 0.04], "structure": {"cell_A": [[0.0, 5.765, 0.0], [-11.941, 0.0, 0.0], [0.0, 0.0, 60.48]], "symbols": "Cr N Cr N Cr N Cr N Cr N Cr N Cr N Cr N Cr N Cr N Cr N Cr N Cr N Cr N Cr N Cr N Cr N Cr N Cr N Cr N Cr N Cr N Cr N Cr N Cr N Cr N Cr N Cr N Cr N Cr N Cr N Cr N Cr N Cr N Cr N Cr N Cr N Cr N Cr N Cr N Cr N Cr N Cr N Cr N Cr N Cr N Cr N Cr N Cr N Cr N Cr N Cr N Cr N Cr N Cr N Cr N Cr N Cr N Cr N Cr N Cr N Cr N Cr N Cr N Cr N Cr N Cr N Cr N Cr N Cr N Cr N Cr N Cr N Cr N Cr N Cr N Cr N Cr N Cr N Cr N Cr N Cr N Cr N Cr N Cr N Cr N Cr N Cr N Ga As Ga As Ga As Ga As Ga As Ga As Ga As Ga As Ga As Ga As Ga As Ga As Ga As Ga As Ga As Ga As Ga As Ga As Ga As Ga As Ga As Ga As Ga As Ga As Ga As Ga As Ga As Ga As Ga As Ga As Ga As Ga As Ga As Ga As Ga As Ga As", "substrate_atoms": 176, "positions_from_the_learned_potential_A": [[-5.97, 1.84, 7.25], [-7.46, 3.28, 7.25], [-5.97, 4.72, 7.25], [-7.46, 0.4, 7.25], [-7.46, 3.38, 9.32], [-5.97, 4.83, 9.32], [-7.46, 0.5, 9.32], [-5.97, 1.94, 9.32], [-5.97, 4.93, 11.4], [-7.46, 0.61, 11.4], [-5.97, 2.05, 11.4], [-7.46, 3.49, 11.4], [-7.46, 0.71, 13.47], [-5.97, 2.15, 13.47], [-7.46, 3.59, 13.47], [-5.97, 5.03, 13.47], [-5.97, 2.26, 15.54], [-7.46, 3.7, 15.54], [-5.97, 5.14, 15.54], [-7.46, 0.82, 15.54], [-7.46, 3.8, 17.61], [-5.97, 5.24, 17.61], [-7.46, 0.92, 17.61], [-5.97, 2.36, 17.61], [-5.97, 5.35, 19.69], [-7.46, 1.02, 19.69], [-5.97, 2.47, 19.69], [-7.46, 3.91, 19.69], [-7.46, 1.13, 21.76], [-5.97, 2.57, 21.76], [-7.46, 4.01, 21.76], [-5.97, 5.45, 21.76], [-5.97, 2.67, 23.83], [-7.46, 4.12, 23.83], [-5.97, 5.56, 23.83], [-7.46, 1.23, 23.83], [-7.46, 4.22, 25.9], [-5.97, 5.66, 25.9], [-7.46, 1.34, 25.9], [-5.97, 2.78, 25.9], [-8.96, 5.77, 27.97], [-7.46, 1.44, 27.97], [-8.96, 2.88, 27.97], [-7.46, 4.32, 27.97], [-2.99, 1.84, 7.25], [-4.48, 3.28, 7.25], [-2.99, 4.72, 7.25], [-4.48, 0.4, 7.25], [-4.48, 3.38, 9.32], [-2.99, 4.83, 9.32], [-4.48, 0.5, 9.32], [-2.99, 1.94, 9.32], [-2.99, 4.93, 11.4], [-4.48, 0.61, 11.4], [-2.99, 2.05, 11.4], [-4.48, 3.49, 11.4], [-4.48, 0.71, 13.47], [-2.99, 2.15, 13.47], [-4.48, 3.59, 13.47], [-2.99, 5.03, 13.47], [-2.99, 2.26, 15.54], [-4.48, 3.7, 15.54], [-2.99, 5.14, 15.54], [-4.48, 0.82, 15.54], [-4.48, 3.8, 17.61], [-2.99, 5.24, 17.61], [-4.48, 0.92, 17.61], [-2.99, 2.36, 17.61], [-2.99, 5.35, 19.69], [-4.48, 1.02, 19.69], [-2.99, 2.47, 19.69], [-4.48, 3.91, 19.69], [-4.48, 1.13, 21.76], [-2.99, 2.57, 21.76], [-4.48, 4.01, 21.76], [-2.99, 5.45, 21.76], [-2.99, 2.67, 23.83], [-4.48, 4.12, 23.83], [-2.99, 5.56, 23.83], [-4.48, 1.23, 23.83], [-4.48, 4.22, 25.9], [-2.99, 5.66, 25.9], [-4.48, 1.34, 25.9], [-2.99, 2.78, 25.9], [-5.97, -0.0, 27.97], [-4.48, 1.44, 27.97], [-5.97, 2.88, 27.97], [-4.48, 4.32, 27.97], [-0.0, 1.84, 7.25], [-1.49, 3.28, 7.25], [-0.0, 4.72, 7.25], [-1.49, 0.4, 7.25], [-1.49, 3.38, 9.32], [-0.0, 4.83, 9.32], [-1.49, 0.5, 9.32], [-0.0, 1.94, 9.32], [-0.0, 4.93, 11.4], [-1.49, 0.61, 11.4], [-0.0, 2.05, 11.4], [-1.49, 3.49, 11.4], [-1.49, 0.71, 13.47], [-0.0, 2.15, 13.47], [-1.49, 3.59, 13.47], [-0.0, 5.03, 13.47], [-0.0, 2.26, 15.54], [-1.49, 3.7, 15.54], [-0.0, 5.14, 15.54], [-1.49, 0.82, 15.54], [-1.49, 3.8, 17.61], [-0.0, 5.24, 17.61], [-1.49, 0.92, 17.61], [-0.0, 2.36, 17.61], [-0.0, 5.35, 19.69], [-1.49, 1.02, 19.69], [-0.0, 2.47, 19.69], [-1.49, 3.91, 19.69], [-1.49, 1.13, 21.76], [-0.0, 2.57, 21.76], [-1.49, 4.01, 21.76], [-0.0, 5.45, 21.76], [-0.0, 2.67, 23.83], [-1.49, 4.12, 23.83], [-0.0, 5.56, 23.83], [-1.49, 1.23, 23.83], [-1.49, 4.22, 25.9], [0.0, 5.66, 25.9], [-1.49, 1.34, 25.9], [-0.0, 2.78, 25.9], [-2.99, -0.0, 27.97], [-1.49, 1.44, 27.97], [-2.99, 2.88, 27.97], [-1.49, 4.32, 27.97], [-8.96, 1.84, 7.25], [-10.45, 3.28, 7.25], [-8.96, 4.72, 7.25], [-10.45, 0.4, 7.25], [-10.45, 3.38, 9.32], [-8.96, 4.83, 9.32], [-10.45, 0.5, 9.32], [-8.96, 1.94, 9.32], [-8.96, 4.93, 11.4], [-10.45, 0.61, 11.4], [-8.96, 2.05, 11.4], [-10.45, 3.49, 11.4], [-10.45, 0.71, 13.47], [-8.96, 2.15, 13.47], [-10.45, 3.59, 13.47], [-8.96, 5.03, 13.47], [-8.96, 2.26, 15.54], [-10.45, 3.7, 15.54], [-8.96, 5.14, 15.54], [-10.45, 0.82, 15.54], [-10.45, 3.8, 17.61], [-8.96, 5.24, 17.61], [-10.45, 0.92, 17.61], [-8.96, 2.36, 17.61], [-8.96, 5.35, 19.69], [-10.45, 1.02, 19.69], [-8.96, 2.47, 19.69], [-10.45, 3.91, 19.69], [-10.45, 1.13, 21.76], [-8.96, 2.57, 21.76], [-10.45, 4.01, 21.76], [-8.96, 5.45, 21.76], [-8.96, 2.67, 23.83], [-10.45, 4.12, 23.83], [-8.96, 5.56, 23.83], [-10.45, 1.23, 23.83], [-10.45, 4.22, 25.9], [-8.96, 5.66, 25.9], [-10.45, 1.34, 25.9], [-8.96, 2.78, 25.9], [0.0, 0.0, 27.97], [-10.45, 1.44, 27.97], [-11.94, 2.88, 27.97], [-10.45, 4.32, 27.97], [-2.01, 1.37, 52.56], [-0.02, 0.17, 53.23], [-0.02, 4.67, 51.1], [-2.01, 3.23, 51.01], [-2.01, 1.77, 49.02], [-0.02, 0.31, 49.05], [-0.02, 4.66, 47.05], [-2.01, 3.22, 47.05], [-2.01, 1.78, 45.06], [-0.02, 0.34, 45.06], [-0.02, 4.66, 43.08], [-2.01, 3.22, 43.08], [-2.01, 1.78, 41.09], [-0.02, 0.34, 41.09], [-0.02, 4.66, 39.11], [-2.01, 3.22, 39.11], [-2.01, 1.78, 37.12], [-0.02, 0.34, 37.12], [-0.02, 4.66, 35.15], [-2.01, 3.21, 35.12], [-2.02, 1.81, 33.09], [-0.02, 0.36, 33.15], [-0.02, 4.3, 31.58], [-2.05, 3.1, 30.98], [-5.99, 1.37, 52.56], [-4.01, 0.17, 53.23], [-4.0, 4.67, 51.1], [-5.99, 3.23, 51.01], [-5.99, 1.77, 49.02], [-4.0, 0.31, 49.05], [-4.0, 4.66, 47.05], [-5.99, 3.22, 47.05], [-5.99, 1.78, 45.06], [-4.0, 0.34, 45.06], [-4.0, 4.66, 43.08], [-5.99, 3.22, 43.08], [-5.99, 1.78, 41.09], [-4.0, 0.34, 41.09], [-4.0, 4.66, 39.11], [-5.99, 3.22, 39.11], [-5.99, 1.78, 37.12], [-4.0, 0.34, 37.12], [-4.0, 4.65, 35.16], [-5.99, 3.2, 35.12], [-5.99, 1.8, 33.07], [-4.0, 0.37, 33.17], [-4.02, 4.32, 31.61], [-5.99, 3.11, 30.96], [-9.98, 1.37, 52.56], [-7.99, 0.17, 53.23], [-7.98, 4.67, 51.1], [-9.97, 3.23, 51.01], [-9.97, 1.77, 49.02], [-7.98, 0.31, 49.05], [-7.98, 4.66, 47.05], [-9.97, 3.22, 47.05], [-9.97, 1.78, 45.06], [-7.98, 0.34, 45.06], [-7.98, 4.66, 43.08], [-9.97, 3.22, 43.08], [-9.97, 1.78, 41.09], [-7.98, 0.34, 41.09], [-7.98, 4.66, 39.11], [-9.97, 3.22, 39.11], [-9.97, 1.78, 37.12], [-7.98, 0.34, 37.12], [-7.97, 4.65, 35.16], [-9.97, 3.21, 35.13], [-9.96, 1.81, 33.09], [-7.97, 0.37, 33.18], [-7.97, 4.32, 31.61], [-9.94, 3.1, 30.97]], "relaxed_positions_A": [[-5.97, 1.84, 7.25], [-7.46, 3.28, 7.25], [-5.97, 4.72, 7.25], [-7.46, 0.4, 7.25], [-7.46, 3.38, 9.32], [-5.97, 4.83, 9.32], [-7.46, 0.5, 9.32], [-5.97, 1.94, 9.32], [-5.97, 4.93, 11.4], [-7.46, 0.61, 11.4], [-5.97, 2.05, 11.4], [-7.46, 3.49, 11.4], [-7.46, 0.71, 13.47], [-5.97, 2.15, 13.47], [-7.46, 3.59, 13.47], [-5.97, 5.03, 13.47], [-5.97, 2.26, 15.54], [-7.46, 3.7, 15.54], [-5.97, 5.14, 15.54], [-7.46, 0.82, 15.54], [-7.46, 3.8, 17.61], [-5.97, 5.24, 17.61], [-7.46, 0.92, 17.61], [-5.97, 2.36, 17.61], [-5.97, 5.35, 19.69], [-7.46, 1.02, 19.69], [-5.97, 2.47, 19.69], [-7.46, 3.91, 19.69], [-7.46, 1.13, 21.76], [-5.97, 2.57, 21.76], [-7.46, 4.01, 21.76], [-5.97, 5.45, 21.76], [-5.97, 2.67, 23.84], [-7.46, 4.12, 23.83], [-5.97, 5.56, 23.83], [-7.46, 1.23, 23.82], [-7.47, 4.22, 25.93], [-5.97, 5.66, 25.95], [-7.46, 1.36, 25.92], [-5.97, 2.79, 25.92], [-8.96, 5.8, 27.87], [-7.48, 1.44, 27.95], [-9.02, 2.87, 28.01], [-7.49, 4.35, 28.01], [-2.99, 1.84, 7.25], [-4.48, 3.28, 7.25], [-2.99, 4.72, 7.25], [-4.48, 0.4, 7.25], [-4.48, 3.38, 9.32], [-2.99, 4.83, 9.32], [-4.48, 0.5, 9.32], [-2.99, 1.94, 9.32], [-2.99, 4.93, 11.4], [-4.48, 0.61, 11.4], [-2.99, 2.05, 11.4], [-4.48, 3.49, 11.4], [-4.48, 0.71, 13.47], [-2.99, 2.15, 13.47], [-4.48, 3.59, 13.47], [-2.99, 5.03, 13.47], [-2.99, 2.26, 15.54], [-4.48, 3.7, 15.54], [-2.99, 5.14, 15.54], [-4.48, 0.82, 15.54], [-4.48, 3.8, 17.61], [-2.99, 5.24, 17.61], [-4.48, 0.92, 17.61], [-2.99, 2.36, 17.61], [-2.99, 5.35, 19.69], [-4.48, 1.02, 19.69], [-2.99, 2.47, 19.69], [-4.48, 3.91, 19.69], [-4.48, 1.13, 21.76], [-2.99, 2.57, 21.76], [-4.48, 4.01, 21.76], [-2.99, 5.45, 21.76], [-2.99, 2.67, 23.84], [-4.48, 4.12, 23.83], [-2.99, 5.56, 23.81], [-4.48, 1.23, 23.82], [-4.48, 4.22, 25.93], [-2.99, 5.66, 25.91], [-4.48, 1.36, 25.92], [-2.99, 2.79, 25.9], [-5.97, 0.04, 27.92], [-4.46, 1.44, 27.95], [-5.97, 2.89, 28.03], [-4.46, 4.35, 28.01], [0.0, 1.84, 7.25], [-1.49, 3.28, 7.25], [0.0, 4.72, 7.25], [-1.49, 0.4, 7.25], [-1.49, 3.38, 9.32], [0.0, 4.83, 9.32], [-1.49, 0.5, 9.32], [0.0, 1.94, 9.32], [0.0, 4.93, 11.4], [-1.49, 0.61, 11.4], [0.0, 2.05, 11.4], [-1.49, 3.49, 11.4], [-1.49, 0.71, 13.47], [0.0, 2.15, 13.47], [-1.49, 3.59, 13.47], [0.0, 5.03, 13.47], [0.0, 2.26, 15.54], [-1.49, 3.7, 15.54], [0.0, 5.14, 15.54], [-1.49, 0.82, 15.54], [-1.49, 3.8, 17.61], [0.0, 5.24, 17.61], [-1.49, 0.92, 17.61], [0.0, 2.36, 17.61], [0.0, 5.35, 19.69], [-1.49, 1.02, 19.69], [0.0, 2.47, 19.69], [-1.49, 3.91, 19.69], [-1.49, 1.13, 21.76], [0.0, 2.57, 21.76], [-1.49, 4.01, 21.76], [0.0, 5.45, 21.76], [-0.0, 2.67, 23.81], [-1.5, 4.11, 23.79], [-0.0, 5.55, 23.82], [-1.5, 1.23, 23.79], [-1.5, 4.23, 25.88], [-0.0, 5.68, 25.86], [-1.49, 1.34, 25.88], [-0.0, 2.77, 25.89], [-2.98, 0.03, 27.87], [-1.48, 1.42, 27.89], [-2.92, 2.87, 28.01], [-1.48, 4.33, 27.85], [-8.96, 1.84, 7.25], [-10.45, 3.28, 7.25], [-8.96, 4.72, 7.25], [-10.45, 0.4, 7.25], [-10.45, 3.38, 9.32], [-8.96, 4.83, 9.32], [-10.45, 0.5, 9.32], [-8.96, 1.94, 9.32], [-8.96, 4.93, 11.4], [-10.45, 0.61, 11.4], [-8.96, 2.05, 11.4], [-10.45, 3.49, 11.4], [-10.45, 0.71, 13.47], [-8.96, 2.15, 13.47], [-10.45, 3.59, 13.47], [-8.96, 5.03, 13.47], [-8.96, 2.26, 15.54], [-10.45, 3.7, 15.54], [-8.96, 5.14, 15.54], [-10.45, 0.82, 15.54], [-10.45, 3.8, 17.61], [-8.96, 5.24, 17.61], [-10.45, 0.92, 17.61], [-8.96, 2.36, 17.61], [-8.96, 5.35, 19.69], [-10.45, 1.02, 19.69], [-8.96, 2.47, 19.69], [-10.45, 3.91, 19.69], [-10.45, 1.13, 21.76], [-8.96, 2.57, 21.76], [-10.45, 4.01, 21.76], [-8.96, 5.45, 21.76], [-8.95, 2.67, 23.84], [-10.44, 4.11, 23.79], [-8.95, 5.56, 23.81], [-10.45, 1.23, 23.79], [-10.44, 4.23, 25.88], [-8.95, 5.66, 25.91], [-10.45, 1.34, 25.88], [-8.95, 2.79, 25.9], [-0.0, -0.04, 27.94], [-10.47, 1.42, 27.89], [-11.94, 2.86, 27.89], [-10.46, 4.33, 27.85], [-2.0, 1.46, 51.94], [-0.02, 0.26, 52.61], [-0.01, 4.77, 50.48], [-2.0, 3.32, 50.39], [-2.0, 1.86, 48.4], [-0.01, 0.41, 48.43], [-0.01, 4.75, 46.43], [-2.0, 3.31, 46.43], [-2.0, 1.87, 44.44], [-0.01, 0.43, 44.44], [-0.01, 4.75, 42.46], [-2.0, 3.31, 42.46], [-2.0, 1.87, 40.47], [-0.01, 0.43, 40.47], [-0.01, 4.75, 38.48], [-2.0, 3.31, 38.48], [-2.0, 1.87, 36.5], [-0.01, 0.43, 36.5], [-0.01, 4.76, 34.5], [-1.99, 3.3, 34.5], [-1.99, 1.88, 32.5], [-0.01, 0.42, 32.49], [-0.01, 4.71, 30.51], [-2.03, 3.23, 30.47], [-5.99, 1.46, 51.94], [-4.0, 0.26, 52.61], [-3.99, 4.77, 50.48], [-5.98, 3.32, 50.39], [-5.98, 1.86, 48.4], [-3.99, 0.41, 48.43], [-3.99, 4.75, 46.43], [-5.98, 3.31, 46.43], [-5.98, 1.87, 44.44], [-3.99, 0.43, 44.44], [-3.99, 4.75, 42.46], [-5.98, 3.31, 42.46], [-5.98, 1.87, 40.47], [-3.99, 0.43, 40.47], [-3.99, 4.75, 38.48], [-5.98, 3.31, 38.48], [-5.98, 1.87, 36.5], [-3.99, 0.43, 36.5], [-3.97, 4.73, 34.52], [-5.98, 3.31, 34.52], [-5.98, 1.83, 32.58], [-3.98, 0.45, 32.55], [-4.02, 4.49, 30.86], [-5.98, 3.17, 30.55], [-9.97, 1.46, 51.94], [-7.98, 0.26, 52.61], [-7.97, 4.77, 50.48], [-9.96, 3.32, 50.39], [-9.96, 1.86, 48.4], [-7.97, 0.41, 48.43], [-7.97, 4.75, 46.43], [-9.96, 3.31, 46.43], [-9.96, 1.87, 44.44], [-7.97, 0.43, 44.44], [-7.97, 4.75, 42.46], [-9.96, 3.31, 42.46], [-9.96, 1.87, 40.47], [-7.97, 0.43, 40.47], [-7.97, 4.75, 38.48], [-9.96, 3.31, 38.48], [-9.96, 1.87, 36.5], [-7.97, 0.43, 36.5], [-7.98, 4.73, 34.52], [-9.97, 3.3, 34.5], [-9.97, 1.88, 32.5], [-7.97, 0.45, 32.55], [-7.93, 4.49, 30.86], [-9.92, 3.23, 30.47]], "largest_force_eV_per_A": 0.053}, "notes_on_the_results": {"warnings": ["The joined cell has next to no gap in r²SCAN, so the offsets depend on how the states there are filled."]}, "run_times": ["structure search with the learned potential PET-MAD and D3 (248 atoms): 366 s on 16 vCPUs (AMD EPYC).", "r²SCAN+rVV10 potentials and edges of a bulk crystal in our DFT code, 2 runs (2 to 4 atoms): 5 to 9 s each on 16 vCPUs (AMD EPYC, Intel Xeon).", "HSE06 band edges of a bulk crystal in our DFT code, 2 runs (2 to 4 atoms): 11 to 26 s each on 16 vCPUs (Intel Xeon).", "r²SCAN+rVV10 relaxation of a slab in our DFT code, 3 runs (248 atoms): 1,393 to 3,880 s each on 60 vCPUs (AMD EPYC, Intel Xeon).", "r²SCAN+rVV10 single point of a slab in our DFT code (248 atoms): 488 s on 60 vCPUs (Intel Xeon).", "r²SCAN+rVV10 relaxation of a slab in our DFT code, 2 runs (72 to 176 atoms): 107 to 638 s each on 16 vCPUs (AMD EPYC, Intel Xeon).", "r²SCAN+rVV10 single point of a slab in our DFT code, 2 runs (72 to 176 atoms): 65 to 137 s each on 16 vCPUs (AMD EPYC)."]}